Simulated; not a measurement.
{"material": "Fm-3m BaS(100) on P2₁2₁2₁ Ag₂GeO₃(001)", "family": "junctions of semiconductors and insulators", "design": {"substrate": "Ag2GeO3", "film": "BaS", "fit": 1}, "method": "One abrupt interface between two stoichiometric slabs in vacuum, at 0 K, with the film strained to the substrate. Indices are on the axes of each space group's standard setting. Each crystal was relaxed beforehand in r²SCAN+rVV10 in VASP. The learned potential PET-MAD ranked its faces and endings, and with D3 chose the arrangement, and but for magnetic metals and some other magnets set the film's thinning and inner displacements and each slab's far face, which DFT holds as they are. r²SCAN+rVV10 in our DFT code (PAW, 480 eV, dipole correction) relaxed up to 6 Å on each side of the interface, and the same atoms of each slab alone, for up to three pairs of endings. The values are those of the pair with the highest work of separation less the cost of its two cuts, which is the potential's less what the bare slabs gain in DFT. Band edges are those of the unstrained bulk crystals in HSE06, plus any spin–orbit shift from r²SCAN in VASP, lined up by the atoms' potentials in each slab's middle, and followed to the interface along any field there.", "check_against_measurements": {"summary": "The valence offsets were compared with published measurements on 103 pairs, whatever face was measured, and the conduction offsets on 40, many of them derived from measured gaps. They were 0.91 and 0.93 eV off (root mean square). Half of the valence offsets were within 0.38 eV, but 19 missed by over 1 eV, and the worst by 3.9 eV. Sorted afterwards, those with a face that is said to be made neutral by a partly filled plane, or with a warning of a field, did no better than predicting no change, and those with a gap of over 6 eV were about 1.2 eV off. The work and the dipole are unchecked. About a fifth of the library was added after this comparison: most of its magnets, ordered alloys and semimetals, every crystal of over 24 atoms, and those with Pr, Nd or a noble gas.", "properties": {"valence offset": {"bar": "missed, with a mean error in a change of 0.92 eV, against a bar of 0.35 and 1.76 for predicting no change", "least_change_taken_as_resolved": "0.95 eV"}, "conduction offset": {"bar": "missed, with a mean error in a change of 0.70 eV, against a bar of 0.35 and 1.42 for predicting no change", "least_change_taken_as_resolved": "0.95 eV"}}}, "known_limit": "Our DFT code often warns that a k-mesh, which is shifted off Γ, lacks the crystal's symmetry. For 107 bulk crystals with that warning, the HSE06 gaps were within 0.1 eV of VASP's. Its effect on the slabs is untested.", "warnings": ["Nothing tests how far the two crystals would react in time, or whether this interface could be grown. Other faces, endings or oxygen contents can give very different values."], "caution": "Some of these results are doubtful; see the notes after them.", "substrate": {"formula": "Ag2GeO3", "space_group": "P2_12_12_1", "lattice_lengths_A": [4.652, 6.931, 10.489], "face": "(001)", "cells_in_the_ending": 1, "outer_planes_before_relaxing": "AgO, Ag at 1.1 Å, GeO₂ at 1.8 Å, GeO₂ at 2.9 Å", "on_the_relaxed_bare_face": "each element's outermost atom lies at a depth of 0.0 Å for O, 0.6 Å for Ag and 1.5 Å for Ge", "hse06_gap_eV": 1.24, "r2scan_rvv10_gap_without_spin_orbit_coupling_eV": 0.4, "spin_orbit_coupling_included": true, "bare_ionisation_energy_eV": 7.03, "bare_electron_affinity_eV": 5.79}, "film": {"formula": "BaS", "space_group": "Fm-3m", "lattice_lengths_A": [6.388, 6.388, 6.388], "face": "(100)", "cells_in_the_ending": 1, "outer_planes_before_relaxing": "BaS, BaS at 3.2 Å", "on_the_relaxed_bare_face": "each element's outermost atom lies at a depth of 0.0 Å for S and 0.0 Å for Ba", "note": "The lattice lengths are the unstrained crystal's, and the bare levels the strained film's.", "hse06_gap_eV": 3.07, "r2scan_rvv10_gap_without_spin_orbit_coupling_eV": 2.5, "spin_orbit_coupling_included": true, "bare_ionisation_energy_eV": 5.11, "bare_electron_affinity_eV": 2.04}, "fit": "3 cells of BaS(100) on 2 of Ag₂GeO₃(001), with [011] along [100], in 64.5 Å² and 156 atoms; the film is strained by +3.0% and +2.3% in the plane and −0.7% along its normal", "values": {"valence_offset_eV": -0.09, "conduction_offset_eV": 1.74, "work_of_separation_J_per_m2": 1.21, "shortest_distance_across_A": 2.41, "interface_dipole_eV": -2.01, "alignment": "between types I and II, as the two valence edges are nearly level"}, "standard_errors": {}, "definitions": {"valence_offset_eV": "The film's valence edge less the substrate's.", "conduction_offset_eV": "The film's conduction edge less the substrate's.", "work_of_separation_J_per_m2": "The energy to part the interface into two relaxed slabs, with the film still strained.", "shortest_distance_across_A": "The shortest distance between an atom of the substrate and one of the film.", "interface_dipole_eV": "How far joining raises the film's levels against the substrate's, from where a common vacuum level puts them."}, "search": ["the learned potential PET-MAD, with D3's dispersion, relaxed 32 placings, and has a work of separation of 1.21 J/m² for this one", "Ag₂GeO₃ ends, before relaxing and in one cell of its face, in AgO, Ag at 1.1 Å, GeO₂ at 1.8 Å, GeO₂ at 2.9 Å", "BaS ends, before relaxing and in one cell of its face, in BaS, BaS at 3.2 Å"], "other_endings": [], "bonding": "shortest distance across 2.41 Å (Ba–O, the film's atom first); contacts within 1.17 times their covalent radii and 0.7 Å of both atoms' shortest: Ba–O 4.7 per nm² at 2.41–2.89 Å, S–Ag 4.7 per nm² at 2.41–2.55 Å, Ba–Ag 3.1 per nm² at 3.11–3.21 Å", "structure": {"cell_A": [[4.652, 0.0, 0.0], [0.0, 13.861, 0.0], [0.0, 0.0, 57.6]], "symbols": "Ag O Ag Ge O O O O Ge Ag O Ag Ag O Ag Ge O O O O Ge Ag O Ag Ag O Ag Ge O O O O Ge Ag O Ag Ag O Ag Ge O O O O Ge Ag O Ag Ag O Ag Ge O O O O Ge Ag O Ag Ag O Ag Ge O O O O Ge Ag O Ag Ag O Ag Ge O O O O Ge Ag O Ag Ag O Ag Ge O O O O Ge Ag O Ag Ag O Ag Ge O O O O Ge Ag O Ag Ag O Ag Ge O O O O Ge Ag O Ag Ba S Ba S Ba S Ba S Ba S Ba S Ba S Ba S Ba S Ba S Ba S Ba S Ba S Ba S Ba S Ba S Ba S Ba S", "substrate_atoms": 120, "positions_from_the_learned_potential_A": [[2.29, 1.2, 7.85], [1.12, 6.43, 7.22], [4.61, 2.59, 8.61], [0.32, 6.1, 8.67], [3.81, 4.72, 8.72], [4.15, 0.56, 9.33], [2.0, 2.81, 9.62], [1.41, 5.65, 10.05], [2.62, 4.37, 10.02], [2.79, 0.8, 10.9], [3.32, 4.38, 11.64], [0.12, 2.71, 11.85], [4.64, 6.12, 12.29], [1.4, 0.98, 12.5], [1.9, 4.35, 13.4], [2.22, 0.9, 14.04], [3.37, 2.28, 14.08], [3.01, 6.32, 14.3], [0.69, 4.08, 15.13], [1.04, 1.19, 15.35], [4.55, 2.56, 15.39], [4.23, 6.05, 16.03], [3.72, 2.49, 16.93], [2.24, 4.2, 17.08], [2.41, 0.74, 17.59], [0.93, 5.96, 17.74], [0.42, 2.58, 18.64], [0.11, 6.03, 19.29], [3.61, 4.65, 19.32], [3.96, 0.61, 19.55], [1.64, 2.85, 20.37], [1.29, 5.74, 20.6], [2.43, 4.37, 20.63], [2.75, 0.88, 21.28], [3.25, 4.44, 22.18], [0.09, 2.73, 22.33], [4.56, 6.19, 22.84], [1.4, 0.98, 22.99], [1.9, 4.35, 23.89], [2.22, 0.9, 24.53], [3.37, 2.28, 24.57], [3.01, 6.32, 24.79], [0.69, 4.08, 25.62], [1.04, 1.19, 25.84], [4.55, 2.56, 25.88], [4.23, 6.05, 26.52], [3.62, 2.42, 27.34], [2.17, 4.3, 27.45], [2.46, 0.66, 28.12], [0.83, 6.13, 28.32], [0.33, 2.39, 28.95], [0.02, 5.84, 29.83], [3.51, 4.52, 29.5], [4.11, 0.42, 30.59], [1.8, 2.44, 30.42], [1.2, 5.25, 31.02], [2.44, 3.99, 30.83], [2.38, 0.69, 32.03], [3.37, 3.95, 32.27], [0.09, 2.11, 32.27], [2.29, 8.13, 7.85], [1.12, 13.36, 7.22], [4.61, 9.52, 8.61], [0.32, 13.03, 8.67], [3.81, 11.65, 8.72], [4.15, 7.49, 9.33], [2.0, 9.74, 9.62], [1.41, 12.58, 10.05], [2.62, 11.3, 10.02], [2.79, 7.73, 10.9], [3.32, 11.31, 11.64], [0.12, 9.64, 11.85], [4.64, 13.05, 12.29], [1.4, 7.91, 12.5], [1.9, 11.28, 13.4], [2.22, 7.83, 14.04], [3.37, 9.21, 14.08], [3.01, 13.25, 14.3], [0.69, 11.01, 15.13], [1.04, 8.12, 15.35], [4.55, 9.49, 15.39], [4.23, 12.98, 16.03], [3.72, 9.42, 16.93], [2.24, 11.13, 17.08], [2.41, 7.67, 17.59], [0.93, 12.89, 17.74], [0.42, 9.51, 18.64], [0.11, 12.96, 19.29], [3.61, 11.58, 19.32], [3.96, 7.54, 19.55], [1.64, 9.78, 20.37], [1.29, 12.67, 20.6], [2.43, 11.3, 20.63], [2.75, 7.81, 21.28], [3.25, 11.37, 22.18], [0.09, 9.66, 22.33], [4.56, 13.12, 22.84], [1.4, 7.91, 22.99], [1.9, 11.28, 23.89], [2.22, 7.83, 24.53], [3.37, 9.21, 24.57], [3.01, 13.25, 24.79], [0.69, 11.01, 25.62], [1.04, 8.12, 25.84], [4.55, 9.49, 25.88], [4.23, 12.98, 26.52], [3.7, 9.42, 27.4], [2.28, 11.26, 27.57], [2.48, 7.65, 28.17], [0.91, 12.95, 28.39], [0.51, 9.55, 28.96], [0.22, 12.85, 30.0], [3.7, 11.52, 29.82], [3.76, 7.15, 30.49], [1.89, 9.53, 30.59], [1.43, 12.37, 31.26], [2.61, 11.01, 31.16], [2.39, 7.03, 32.27], [3.61, 10.77, 32.55], [4.63, 8.85, 31.64], [1.62, 6.49, 50.37], [3.94, 8.8, 50.38], [3.94, 8.81, 47.28], [1.61, 6.5, 47.28], [1.61, 6.49, 44.09], [3.94, 8.8, 44.09], [3.94, 8.8, 40.92], [1.61, 6.49, 40.92], [1.63, 6.53, 37.74], [3.94, 8.77, 37.83], [3.87, 9.06, 34.69], [1.67, 6.7, 34.54], [1.62, 1.87, 50.37], [3.94, 4.18, 50.38], [3.94, 4.19, 47.28], [1.61, 1.88, 47.28], [1.61, 1.87, 44.09], [3.94, 4.18, 44.09], [3.94, 4.18, 40.92], [1.61, 1.87, 40.92], [1.62, 1.8, 37.6], [3.94, 4.18, 37.69], [4.08, 4.41, 34.51], [1.53, 1.59, 34.29], [1.62, 11.11, 50.37], [3.94, 13.42, 50.38], [3.94, 13.43, 47.28], [1.61, 11.12, 47.28], [1.61, 11.11, 44.09], [3.94, 13.42, 44.09], [3.94, 13.42, 40.92], [1.61, 11.11, 40.92], [1.61, 11.16, 37.85], [3.93, 13.46, 37.72], [3.98, 13.0, 34.33], [1.54, 11.07, 34.93]], "relaxed_positions_A": [[2.29, 1.2, 7.85], [1.12, 6.43, 7.22], [4.61, 2.59, 8.61], [0.32, 6.1, 8.67], [3.81, 4.72, 8.72], [4.15, 0.56, 9.33], [2.0, 2.81, 9.62], [1.41, 5.65, 10.05], [2.62, 4.37, 10.02], [2.79, 0.8, 10.9], [3.32, 4.38, 11.64], [0.12, 2.71, 11.85], [4.64, 6.12, 12.29], [1.4, 0.98, 12.5], [1.9, 4.35, 13.4], [2.22, 0.9, 14.04], [3.37, 2.28, 14.08], [3.01, 6.32, 14.3], [0.69, 4.08, 15.13], [1.04, 1.19, 15.35], [4.55, 2.56, 15.39], [4.23, 6.05, 16.03], [3.72, 2.49, 16.93], [2.24, 4.2, 17.08], [2.41, 0.74, 17.59], [0.93, 5.96, 17.74], [0.42, 2.58, 18.64], [0.11, 6.03, 19.29], [3.61, 4.65, 19.32], [3.96, 0.61, 19.55], [1.64, 2.85, 20.37], [1.29, 5.74, 20.6], [2.43, 4.37, 20.63], [2.75, 0.88, 21.28], [3.25, 4.44, 22.18], [0.09, 2.73, 22.33], [4.56, 6.19, 22.84], [1.4, 0.98, 22.99], [1.9, 4.35, 23.89], [2.22, 0.9, 24.53], [3.37, 2.28, 24.57], [3.01, 6.32, 24.79], [0.69, 4.08, 25.62], [1.04, 1.19, 25.84], [4.55, 2.56, 25.88], [4.23, 6.05, 26.52], [3.61, 2.43, 27.34], [2.16, 4.29, 27.44], [2.5, 0.66, 28.2], [0.85, 6.13, 28.3], [0.32, 2.39, 28.95], [0.03, 5.84, 29.81], [3.51, 4.54, 29.46], [4.09, 0.41, 30.53], [1.82, 2.44, 30.39], [1.2, 5.26, 31.0], [2.45, 4.0, 30.8], [2.39, 0.7, 32.0], [3.4, 3.97, 32.22], [0.1, 2.13, 32.25], [2.29, 8.13, 7.85], [1.12, 13.36, 7.22], [4.61, 9.52, 8.61], [0.32, 13.03, 8.67], [3.81, 11.65, 8.72], [4.15, 7.49, 9.33], [2.0, 9.74, 9.62], [1.41, 12.58, 10.05], [2.62, 11.3, 10.02], [2.79, 7.73, 10.9], [3.32, 11.31, 11.64], [0.12, 9.64, 11.85], [4.64, 13.05, 12.29], [1.4, 7.91, 12.5], [1.9, 11.28, 13.4], [2.22, 7.83, 14.04], [3.37, 9.21, 14.08], [3.01, 13.25, 14.3], [0.69, 11.01, 15.13], [1.04, 8.12, 15.35], [4.55, 9.49, 15.39], [4.23, 12.98, 16.03], [3.72, 9.42, 16.93], [2.24, 11.13, 17.08], [2.41, 7.67, 17.59], [0.93, 12.89, 17.74], [0.42, 9.51, 18.64], [0.11, 12.96, 19.29], [3.61, 11.58, 19.32], [3.96, 7.54, 19.55], [1.64, 9.78, 20.37], [1.29, 12.67, 20.6], [2.43, 11.3, 20.63], [2.75, 7.81, 21.28], [3.25, 11.37, 22.18], [0.09, 9.66, 22.33], [4.56, 13.12, 22.84], [1.4, 7.91, 22.99], [1.9, 11.28, 23.89], [2.22, 7.83, 24.53], [3.37, 9.21, 24.57], [3.01, 13.25, 24.79], [0.69, 11.01, 25.62], [1.04, 8.12, 25.84], [4.55, 9.49, 25.88], [4.23, 12.98, 26.52], [3.69, 9.43, 27.4], [2.27, 11.25, 27.57], [2.5, 7.66, 28.22], [0.92, 12.95, 28.37], [0.48, 9.52, 28.97], [0.22, 12.83, 29.98], [3.69, 11.51, 29.78], [3.78, 7.18, 30.44], [1.9, 9.52, 30.56], [1.44, 12.36, 31.22], [2.61, 11.0, 31.13], [2.44, 7.05, 32.23], [3.63, 10.76, 32.51], [4.7, 8.81, 31.7], [1.6, 6.5, 50.36], [3.93, 8.81, 50.37], [3.93, 8.81, 47.26], [1.6, 6.5, 47.27], [1.6, 6.5, 44.08], [3.93, 8.81, 44.08], [3.93, 8.81, 40.91], [1.6, 6.5, 40.91], [1.61, 6.53, 37.74], [3.92, 8.77, 37.81], [3.85, 9.07, 34.68], [1.65, 6.71, 34.49], [1.6, 1.87, 50.36], [3.93, 4.19, 50.37], [3.93, 4.19, 47.26], [1.6, 1.88, 47.27], [1.6, 1.88, 44.08], [3.93, 4.19, 44.08], [3.93, 4.19, 40.91], [1.6, 1.88, 40.91], [1.61, 1.81, 37.61], [3.92, 4.18, 37.67], [4.06, 4.41, 34.49], [1.56, 1.6, 34.24], [1.6, 11.12, 50.36], [3.93, 13.43, 50.37], [3.93, 13.43, 47.26], [1.6, 11.12, 47.27], [1.6, 11.12, 44.08], [3.93, 13.43, 44.08], [3.93, 13.43, 40.91], [1.6, 11.12, 40.91], [1.6, 11.17, 37.84], [3.93, 13.46, 37.7], [3.98, 12.99, 34.31], [1.54, 11.07, 34.92]], "largest_force_eV_per_A": 0.073}, "notes_on_the_results": {"warnings": ["The joined cell has rearranged, moving an atom of Ag in Ag₂GeO₃ by 1.4 Å, and another search could end elsewhere."]}, "run_times": ["structure search with the learned potential PET-MAD and D3 (156 atoms): 344 s on 16 vCPUs (AMD EPYC).", "r²SCAN+rVV10 potentials and edges of a bulk crystal in our DFT code, 2 runs (2 to 24 atoms): 5 to 10 s each on 16 vCPUs (AMD EPYC).", "HSE06 band edges of a bulk crystal in our DFT code (24 atoms): 21 s on 60 vCPUs (AMD EPYC).", "HSE06 band edges of a bulk crystal in our DFT code (2 atoms): 8 s on 16 vCPUs (AMD EPYC).", "r²SCAN+rVV10 relaxation of a slab in our DFT code, 3 runs (36 to 156 atoms): 32 to 701 s each on 16 vCPUs (AMD EPYC, Intel Xeon).", "r²SCAN+rVV10 single point of a slab in our DFT code, 3 runs (36 to 156 atoms): 20 to 312 s each on 16 vCPUs (AMD EPYC, Intel Xeon)."]}